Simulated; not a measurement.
{"series": "V in place of Rh at the dislocations of Rh", "what_changes": "the dislocation", "about": "These values are gathered from the members' own records, and the series may have further members that aren't given here. A pair of members is compared in the methods that have both. The methods disagree on it if two put it in opposite orders, each by more than any stated margin, and it's otherwise too close to tell if one is within that margin. Signs are counted likewise. A percentage is null where the mean size is within the margin. Agreement between methods doesn't show that they're right.", "quantities": [{"quantity": "the binding energy at the best place found, in eV (positive for attraction)", "methods_and_checks": ["Plane-wave PAW DFT, on periodic arrays of dislocations 1 to 4 nm apart. PBEsol relaxed the structures, or RPBE those of Fe, Co and Ni, and the other methods are single points. This kind of calculation narrowly missed its check against measurements. r²SCAN gave 9 of 13 bindings within a factor of 1.5 (median error 18%), while H in Al, N in Fe, O in Ta and Ag in Al were 36 to 70% too weak. Differences between like cases had 13 of 16 signs right, but a median error of 53%, where 50% was allowed. That covers only the hosts Al, Fe, Ni, Cu, Ag, Ta and W."], "members": [{"member": "1/2⟨110⟩ edge dislocation", "PBEsol": 0.17, "r²SCAN": 0.15, "RPBE": 0.12}, {"member": "1/2⟨110⟩ 60° dislocation", "PBEsol": 0.15, "r²SCAN": 0.15, "RPBE": 0.12}], "agreement": {"margin": 0.03, "all methods": {"on_each_member's_sign": {"agree": 2, "disagree": 0}, "on_each_pair's_order": {"agree": 0, "disagree": 0, "too_close_to_tell": 1}}, "r²SCAN against PBEsol": {"on_each_member's_sign": {"agree": 2, "disagree": 0}, "on_each_pair's_order": {"agree": 0, "disagree": 0, "too_close_to_tell": 1}, "mean_difference": -0.01, "mean_absolute_difference_as_percent_of_the_mean_size": 6.3, "mean_absolute_difference_in_changes_between_members_as_percent_of_their_mean_size": null}, "RPBE against PBEsol": {"on_each_member's_sign": {"agree": 2, "disagree": 0}, "on_each_pair's_order": {"agree": 0, "disagree": 0, "too_close_to_tell": 1}, "mean_difference": -0.04, "mean_absolute_difference_as_percent_of_the_mean_size": 25.0, "mean_absolute_difference_in_changes_between_members_as_percent_of_their_mean_size": null}}}]}